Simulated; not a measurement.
{"material": "amorphous Mg₄₉Si₄₅Ti₆ oxynitride with 29% N", "family": "silicate, aluminate and oxynitride glasses", "design": {"Al": 0, "Mg": 49, "Sr": 0, "La": 0, "Y": 0, "Sc": 0, "Ta": 0, "Ti": 6, "nitrogen": 29}, "nominal_atomic_percent": {"Mg": 21.13, "Si": 19.41, "Ti": 2.59, "O": 40.38, "N": 16.49}, "method": "One small cell of this glass, which a learned potential quenched from the melt. r²SCAN in the DFT code relaxed the atoms without spin, in a cell whose volume the potential had set, and HSE06 was run on the result. A gap lies between a cell's highest filled and lowest empty levels at Γ, so tail and defect states count. The formation energy is from the elements' crystals and O₂ and N₂ molecules, with no correction. The quench is many orders of magnitude faster than any real melt's, and the glass has no hydrogen or pores, so a deposited film may be denser or lighter. This composition may crystallise, unmix or lose nitrogen when it is really melted.", "check_against_measurements": "None of these values has been checked against measurements.", "atoms_in_the_cell": {"Mg": 17, "N": 14, "O": 32, "Si": 16, "Ti": 2}, "shows_crystalline_order": false, "formation_energy_ev_per_atom": -2.364, "r2scan_gap_ev": 2.591, "hse06_gap_ev": 3.701, "relaxation": {"converged": true, "steps": 5, "energy_change_ev": -0.093, "largest_force_left_ev_per_angstrom": 0.061}, "structure_from_the_learned_potential": {"cubic_cell_side_angstrom": 9.913, "positions_angstrom": {"Mg": [[9.134, 6.224, 7.139], [9.444, 9.547, 4.115], [2.071, 2.959, 0.639], [8.531, 4.176, 4.782], [2.619, 5.571, 1.821], [9.173, 3.932, 0.371], [2.076, 2.665, 7.034], [9.599, 0.895, 9.775], [4.543, 4.257, 7.815], [7.284, 1.91, 3.116], [6.689, 1.425, 9.65], [4.494, 7.921, 7.704], [2.002, 8.89, 2.263], [8.003, 6.056, 2.533], [9.588, 7.914, 9.594], [5.464, 9.347, 3.859], [6.479, 6.119, 9.121]], "N": [[3.382, 8.809, 4.193], [1.936, 3.48, 2.728], [1.274, 0.738, 3.511], [2.379, 5.968, 3.96], [1.082, 6.892, 8.297], [4.137, 3.745, 4.43], [5.85, 1.356, 4.649], [9.679, 4.523, 8.195], [0.3, 1.848, 7.392], [5.106, 6.364, 4.559], [8.358, 0.126, 5.974], [6.409, 0.451, 7.838], [5.845, 8.547, 2.007], [1.245, 9.395, 6.071]], "O": [[3.156, 1.389, 5.504], [6.343, 2.53, 1.416], [7.863, 0.038, 0.464], [1.543, 3.761, 5.468], [9.504, 5.558, 3.685], [7.828, 9.817, 3.057], [8.295, 2.501, 9.12], [8.428, 7.633, 1.429], [5.45, 4.31, 9.508], [9.13, 2.62, 3.574], [2.591, 4.349, 8.076], [6.832, 4.372, 3.689], [0.596, 7.973, 3.38], [1.379, 4.895, 0.356], [4.923, 4.844, 2.089], [3.131, 7.263, 6.319], [6.127, 8.117, 6.306], [5.483, 5.891, 7.295], [1.19, 9.4, 0.392], [5.062, 2.698, 6.741], [7.925, 7.28, 8.373], [2.501, 1.577, 9.197], [7.968, 3.087, 6.482], [7.69, 5.948, 5.762], [9.433, 9.381, 8.199], [3.277, 7.383, 1.563], [0.578, 6.916, 5.823], [7.477, 4.944, 0.974], [3.826, 9.631, 0.549], [5.12, 7.485, 9.499], [2.776, 8.925, 8.123], [0.263, 2.256, 1.219]], "Si": [[2.283, 0.129, 4.79], [6.193, 6.494, 5.946], [7.465, 8.948, 1.693], [4.542, 2.291, 5.242], [4.578, 8.181, 0.96], [1.681, 7.861, 6.982], [5.278, 4.823, 3.739], [9.063, 3.015, 7.732], [9.852, 0.33, 6.833], [6.039, 4.086, 1.064], [2.545, 9.885, 9.451], [0.687, 2.27, 2.891], [3.511, 7.149, 4.681], [0.721, 6.592, 4.206], [1.298, 5.222, 8.621], [2.432, 4.146, 4.21]], "Ti": [[6.848, 1.501, 6.321], [7.524, 8.973, 7.45]]}}, "structure_relaxed_by_dft": {"cubic_cell_side_angstrom": 9.913, "positions_angstrom": {"Mg": [[9.117, 6.231, 7.145], [9.466, 9.529, 4.133], [2.073, 2.937, 0.652], [8.527, 4.175, 4.77], [2.582, 5.584, 1.821], [9.183, 3.917, 0.376], [2.088, 2.676, 7.024], [9.598, 0.889, 9.774], [4.545, 4.296, 7.812], [7.289, 1.849, 3.107], [6.693, 1.417, 9.664], [4.501, 7.925, 7.699], [1.995, 8.894, 2.277], [8.003, 6.043, 2.534], [9.57, 7.925, 9.575], [5.483, 9.294, 3.921], [6.49, 6.147, 9.113]], "N": [[3.37, 8.809, 4.194], [1.911, 3.491, 2.73], [1.273, 0.746, 3.523], [2.369, 5.965, 3.962], [1.063, 6.9, 8.29], [4.132, 3.744, 4.417], [5.86, 1.355, 4.654], [9.675, 4.526, 8.212], [0.328, 1.852, 7.424], [5.089, 6.369, 4.544], [8.35, 0.175, 5.983], [6.438, 0.461, 7.831], [5.845, 8.515, 2.029], [1.236, 9.384, 6.077]], "O": [[3.16, 1.398, 5.505], [6.334, 2.516, 1.418], [7.853, 0.03, 0.482], [1.525, 3.744, 5.461], [9.504, 5.55, 3.682], [7.856, 9.769, 3.07], [8.29, 2.491, 9.115], [8.418, 7.609, 1.41], [5.486, 4.305, 9.495], [9.108, 2.61, 3.576], [2.594, 4.37, 8.057], [6.833, 4.398, 3.694], [0.579, 7.964, 3.372], [1.375, 4.891, 0.353], [4.946, 4.854, 2.073], [3.127, 7.237, 6.324], [6.101, 8.146, 6.239], [5.48, 5.928, 7.285], [1.201, 9.42, 0.382], [5.05, 2.723, 6.734], [7.917, 7.291, 8.352], [2.543, 1.58, 9.209], [7.995, 3.091, 6.48], [7.681, 5.964, 5.747], [9.401, 9.387, 8.193], [3.263, 7.382, 1.567], [0.57, 6.897, 5.809], [7.502, 4.92, 0.986], [3.839, 9.63, 0.567], [5.109, 7.486, 9.505], [2.796, 8.933, 8.131], [0.262, 2.239, 1.227]], "Si": [[2.282, 0.133, 4.798], [6.185, 6.515, 5.931], [7.465, 8.924, 1.704], [4.549, 2.29, 5.231], [4.572, 8.171, 0.972], [1.69, 7.853, 6.983], [5.274, 4.82, 3.728], [9.079, 3.016, 7.746], [9.864, 0.341, 6.859], [6.064, 4.074, 1.062], [2.568, 9.889, 9.461], [0.672, 2.274, 2.897], [3.494, 7.148, 4.674], [0.714, 6.59, 4.198], [1.299, 5.233, 8.615], [2.42, 4.145, 4.217]], "Ti": [[6.853, 1.54, 6.328], [7.522, 8.983, 7.413]]}}, "run_times": ["a learned potential's quench at 7 K/ps in LAMMPS, 4 melts to a run, 4 runs (399 to 401 atoms): 4,492 to 4,605 s each on 4 vCPUs (AMD EPYC).", "a learned potential's quench of 6 small cells in LAMMPS (83 atoms): 228 s on 4 vCPUs (AMD EPYC).", "r²SCAN relaxation, 6 runs (77 to 83 atoms): 37 to 129 s each on 16 vCPUs (Intel Xeon).", "r²SCAN single point, 6 runs (77 to 83 atoms): 8 to 28 s each on 16 vCPUs (Intel Xeon).", "HSE06 single point, 6 runs (77 to 83 atoms): 22 to 36 s each on 16 vCPUs (Intel Xeon)."]}